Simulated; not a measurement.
{"series": "Adsorption of compounds of B on Ir(111), with a quarter layer of O in fcc hollows (2×2)", "what_changes": "the ligands", "about": "These values are gathered from the members' own records, and the series may have further members that aren't given here. A pair of members is compared in the methods that have both. The methods disagree on it if two put it in opposite orders, each by more than any stated margin, and it's otherwise too close to tell if one is within that margin. Signs are counted likewise. A percentage is null where the mean size is within the margin. Agreement between methods doesn't show that they're right.", "quantities": [{"quantity": "adsorption energy, in eV", "methods_and_checks": ["Plane-wave PAW DFT, with one adsorbate in a periodic slab's cell. A learned potential proposed the poses, r²SCAN+rVV10 relaxed the best, and the other functionals took its lowest structure, which they relaxed again on metals and left as it was elsewhere, so another form may be lower in them. Each value is for the lowest structure found in which the adsorbate stays whole, counted from the clean slab and the free adsorbate, and is negative for binding. A member that reacted in every start, or in effect in its lowest structure, is missing. Reactions weren't searched for and no barrier was calculated, so a member with no remark on a lower product may be only metastable too. Members can also differ in their cell, as each one's coverage shows, and unlike surfaces in their slab's thickness and in how fully they're ended."], "members": [{"member": "BH3", "note": "1.0 per nm²; B bonded to the surface's Ir at 2.06 Å; counted from the monomer, though its vapour can be largely dimers; the search also met a lower product of a reaction, at -4.79 eV in r²SCAN+rVV10; its class is unchecked against measurements", "r²SCAN+rVV10": -1.9, "rev-vdW-DF2": -1.61, "vdW-DF2": -0.54, "RPBE": -1.13}, {"member": "BF3", "note": "1.0 per nm²; B bonded to the surface's O at 1.40 Å, with 2 Ir–O bonds of the slab opened; its class is unchecked against measurements", "r²SCAN+rVV10": -0.58, "rev-vdW-DF2": -0.29, "vdW-DF2": 0.04}, {"member": "BCl3", "note": "1.0 per nm²; B bonded to the surface's O at 1.33 Å, with 1 B–Cl bond much stretched, with 2 Ir–O bonds of the slab opened; its class is unchecked against measurements; its own record has a doubt", "r²SCAN+rVV10": -2.2, "rev-vdW-DF2": -1.93}, {"member": "BMe3", "note": "1.0 per nm²; B bonded to the surface's O at 1.67 Å; its class is unchecked against measurements", "r²SCAN+rVV10": -0.68, "rev-vdW-DF2": -0.54, "vdW-DF2": -0.46}], "agreement": {"margin": 0.05, "all methods": {"on_each_member's_sign": {"agree": 3, "disagree": 0, "too_close_to_tell": 1}, "on_each_pair's_order": {"agree": 6, "disagree": 0}}, "rev-vdW-DF2 against r²SCAN+rVV10": {"on_each_member's_sign": {"agree": 4, "disagree": 0}, "on_each_pair's_order": {"agree": 6, "disagree": 0}, "mean_difference": 0.247, "mean_absolute_difference_as_percent_of_the_mean_size": 18.5, "mean_absolute_difference_in_changes_between_members_as_percent_of_their_mean_size": 7.7}, "vdW-DF2 against r²SCAN+rVV10": {"on_each_member's_sign": {"agree": 2, "disagree": 0, "too_close_to_tell": 1}, "on_each_pair's_order": {"agree": 3, "disagree": 0}, "mean_difference": 0.733, "mean_absolute_difference_as_percent_of_the_mean_size": 69.6, "mean_absolute_difference_in_changes_between_members_as_percent_of_their_mean_size": 86.4}}}]}